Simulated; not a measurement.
{"series": "Thermal ALD on Co(0001) with (CH3)2NNH2", "what_changes": "the metal's precursor", "about": "These values are gathered from the members' own records, and the series may have further members that aren't given here. A pair of members is compared in the methods that have both. The methods disagree on it if two put it in opposite orders, each by more than any stated margin, and it's otherwise too close to tell if one is within that margin. Signs are counted likewise. A percentage is null where the mean size is within the margin. Agreement between methods doesn't show that they're right.", "quantities": [{"quantity": "the lowest temperature at which the film grows, limited or not, in K", "methods_and_checks": ["Our own mean-field simulations of thermal ALD on one face of the film, every 25 °C from 50 to 650 °C, with rate constants from plane-wave DFT: rev-vdW-DF2's structures and vibrations, and each functional's single points. Doses are 10 Pa of the precursor for 2 s and 100 Pa of each co-reactant for 10 s. optB88-vdW is close kin to rev-vdW-DF2, and RPBE has no dispersion, which can give a molecule a false barrier to landing. The model has only the film's own surface and buries free carbon only where a quantity says so, so it can miss the decomposition that ends a real window. It assumes that by-products never return, so that an uphill cycle can run, that a dose of Si or B limits itself, and that just one layer of a compound film can react in a cycle, and mixes freely. It also assumes that H and a co-reactant's own species don't crowd the precursor's, though in DFT's layers they do. Many windows rest on that, so a note gives rev-vdW-DF2's value with shared crowding where it differs. Each cycle has its own list of steps, whose choice can change a carbon-bearing precursor's growth hundreds of times, and decide whether there is any. A full layer can jam, since a step's products need their whole size in it, which can give a false lack of growth. Growth can be very sensitive to those sizes: making one residue 7% smaller cut one cycle's a hundredfold, and giving fragments that differ only in H their own sizes, in place of one, moved some onsets by over 200 K, in several functionals alike. Growth counts as the film's where it's near its composition, the precursor doesn't go on depositing with its residues, and no one foreign solid stays favoured, with over one atom a nm² of its foreign elements on the face, through all the doses (in unlimited growth, the precursor's) of the last cycle, or of most of the last ones where they swing. One usually is after some dose, so a real film may be impure. Growth doesn't count as self-limited where a longer dose of the precursor, or of a co-reactant with Al or Zn, was found to raise the deposit steeply, to several layers. All four functionals put every checked deposition from a halide, a carbonyl or RuO4 too far uphill, by about half of its enthalpy's mean size, so a lack of growth, or etching, may be false even where they agree. This model missed our pass mark against published processes (70% of each outcome right, and temperatures within 50 K, better than guessing their median and 75% in order). So did an earlier version, whose cases guided its changes. It ran at its own doses, on flat faces, and is fitted to no case, but wasn't built blind to any. Growth counted, self-limited or not, at any temperature that the paper tried, unless one foreign solid stayed favoured. The figures are rev-vdW-DF2's. Its new cases are too few for a pass. Of 6 processes that grew the metal, it grew it in 3, but all of those are just old cases with one more dose. In 6 that grew an oxide or a nitride, it grew no metal, but nothing else either. For 7 precursors, its temperatures of decomposition were a mean 219 K from the published ones (42% of the absolute temperature; +162 K with its sign), or 120 K (23%; +40 K) if their carbon can become graphite, against 85 K for guessing their median. Many of the published ones are only upper bounds, and one is disputed. On the old cases, which are no test of the changes, it grew the metal in 19 of the 24 that did (RPBE in 4, and rev-vdW-DF2 in 2 if every adsorbate crowds every other), and wrongly in 3 of the 11 that didn't. It was off by 78 K (16%; +58 K) in 18 lowest reported temperatures of growth, against 47 K for guessing, and by 267 K (50%; +255 K) in 8 of decomposition, or 126 K (24%; +37 K) with graphite, against 86 K. Temperatures outside 50 to 650 °C count as those ends, and without graphite 9 of the 15 precursors didn't decompose below 650 °C. Most of the processes that grew the metal burn the ligands of Ru, Rh or Ir, and none confirms the model's growth from a chloride, or of a silicide or an aluminide. The model also missed our pass mark on published processes for Co, Cu, Ni, Pt, W and four nitrides, with no silicide or aluminide among them. They were listed beforehand, but the model was then changed after runs on closely related cycles, and a few weren't calculated. In rev-vdW-DF2 it grew the metal in 13 of 15 that did (7 if every adsorbate crowds every other, and 4 in RPBE), though two of those were only a Cu precursor's own decomposition. The count stayed at 13 until more of nitrogen's steps were added, which made it 14, but that came after these results had been seen, so the gain is no test. It grew the metal in just 2 of 12 more that had been set aside as poorer tests. It grew a conducting nitride in 2 of 10 that did, and only from 450 °C. Of 28 that gave an oxide, another nitride or nothing, it wrongly grew the conductor in 11 (4 with that crowding), and nothing in 14. With O₂ or O₃ as the only co-reactant, all 12 processes of Co, Cu, Ni and W really gave oxides, but it gave the metal in 7. It was off by a mean 122 K (23% of the absolute temperature; +89 K with its sign) in 11 lowest reported temperatures of growth, most of all on the nitrides, against 79 K for guessing their median. In 11 temperatures of decomposition, many only bounds and none on Cu or Ni, it was off by 264 K (51%; +264 K), or 135 K (26%; +84 K) with graphite, against 66 K. Those figures count as 650 °C the 2 that didn't grow below that, and the 7 that didn't decompose (1 with graphite)."], "members": [{"member": "Co(CH2CHCH2)(CO)3", "note": "None up to 923 K in rev-vdW-DF2, r²SCAN+rVV10, optB88-vdW and RPBE. How much of it would form wasn't calculated. With no Hubbard U, rev-vdW-DF2 forms CoO from its elements with a static energy of -1.58 eV, 32% less in size than r²SCAN+rVV10's -2.33, so it may miss an oxide. The precursor's carbon has no sink in the model's main runs, so any that stays shuts the face, and limits the growth by assumption. A lack of deposition by the precursor alone, or a window's upper end, is therefore no sign that it's stable. In the other limit, if its carbon can also become graphite with no barrier, which may be too easy, the precursor alone first goes on depositing at 100 °C in rev-vdW-DF2. Only bare C atoms and chains become graphite, so any other fragments can jam the face, and delay that by over 100 K. Near or below the simulated amounts of C*, DFT's layers rebuild the face or react, so their saturation is unsure, and a real face may go on reacting."}, {"member": "Co(CO)3(NO)", "note": "None up to 923 K in optB88-vdW and RPBE. In optB88-vdW it may lie at a temperature above 673 K whose equations couldn't be integrated. With shared crowding, 923 K. How much of it would form wasn't calculated. With no Hubbard U, rev-vdW-DF2 forms CoO from its elements with a static energy of -1.58 eV, 32% less in size than r²SCAN+rVV10's -2.33, so it may miss an oxide. The precursor's carbon has no sink in the model's main runs, so any that stays shuts the face, and limits the growth by assumption. A lack of deposition by the precursor alone, or a window's upper end, is therefore no sign that it's stable. In the other limit, if its carbon can also become graphite with no barrier, which may be too easy, the precursor alone first goes on depositing at 225 °C in rev-vdW-DF2. Only bare C atoms and chains become graphite, so any other fragments can jam the face, and delay that by over 100 K. ", "rev-vdW-DF2": 898.0, "r²SCAN+rVV10": 898.0}, {"member": "Co(EtCp)2", "note": "None up to 923 K in rev-vdW-DF2, r²SCAN+rVV10, optB88-vdW and RPBE. The precursor's carbon has no sink in the model's main runs, so any that stays shuts the face, and limits the growth by assumption. A lack of deposition by the precursor alone, or a window's upper end, is therefore no sign that it's stable. In the other limit, if its carbon can also become graphite with no barrier, which may be too easy, the precursor alone first goes on depositing at 200 °C in rev-vdW-DF2. Only bare C atoms and chains become graphite, so any other fragments can jam the face, and delay that by over 100 K. Near or below the simulated amounts of C*, DFT's layers rebuild the face or react, so their saturation is unsure, and a real face may go on reacting."}, {"member": "Co(Me-amd)2", "note": "None up to 923 K in rev-vdW-DF2, r²SCAN+rVV10, optB88-vdW and RPBE. The precursor's carbon has no sink in the model's main runs, so any that stays shuts the face, and limits the growth by assumption. A lack of deposition by the precursor alone, or a window's upper end, is therefore no sign that it's stable. In the other limit, if its carbon can also become graphite with no barrier, which may be too easy, the precursor alone first goes on depositing at 250 °C in rev-vdW-DF2. Only bare C atoms and chains become graphite, so any other fragments can jam the face, and delay that by over 100 K. Each functional takes free Co(Me-amd)2 at its own lowest spin, with 1 unpaired electron in rev-vdW-DF2, but 3 in r²SCAN+rVV10. On the face they all began from rev-vdW-DF2's spin, so one that favours another may bind it too weakly, by up to several tenths of an eV. Near or below the simulated amounts of C*, DFT's layers rebuild the face or react, so their saturation is unsure, and a real face may go on reacting."}, {"member": "Co(acac)2", "note": "None up to 923 K in rev-vdW-DF2, r²SCAN+rVV10, optB88-vdW and RPBE. With no Hubbard U, rev-vdW-DF2 forms CoO from its elements with a static energy of -1.58 eV, 32% less in size than r²SCAN+rVV10's -2.33, so it may miss an oxide. The precursor's carbon has no sink in the model's main runs, so any that stays shuts the face, and limits the growth by assumption. A lack of deposition by the precursor alone, or a window's upper end, is therefore no sign that it's stable. In the other limit, if its carbon can also become graphite with no barrier, which may be too easy, the precursor alone first goes on depositing at 150 °C in rev-vdW-DF2. Only bare C atoms and chains become graphite, so any other fragments can jam the face, and delay that by over 100 K. Each functional takes free Co(acac)2 at its own lowest spin, with 1 unpaired electron in rev-vdW-DF2, but 3 in r²SCAN+rVV10. On the face they all began from rev-vdW-DF2's spin, so one that favours another may bind it too weakly, by up to several tenths of an eV. Near or below the simulated amounts of C*, DFT's layers rebuild the face or react, so their saturation is unsure, and a real face may go on reacting."}, {"member": "Co(acac)3", "note": "None up to 923 K in rev-vdW-DF2, r²SCAN+rVV10, optB88-vdW and RPBE. With no Hubbard U, rev-vdW-DF2 forms CoO from its elements with a static energy of -1.58 eV, 32% less in size than r²SCAN+rVV10's -2.33, so it may miss an oxide. As the precursor lands, a ligand already lets go of much of its hold on the metal, so its binding includes that, and its first barriers aren't those of the whole molecule. Whether a search finds such a form is partly chance, and can make similar precursors' binding differ by over 2 eV. The precursor's carbon has no sink in the model's main runs, so any that stays shuts the face, and limits the growth by assumption. A lack of deposition by the precursor alone, or a window's upper end, is therefore no sign that it's stable. In the other limit, if its carbon can also become graphite with no barrier, which may be too easy, the precursor alone first goes on depositing at 175 °C in rev-vdW-DF2. Only bare C atoms and chains become graphite, so any other fragments can jam the face, and delay that by over 100 K. Near or below the simulated amounts of C*, DFT's layers rebuild the face or react, so their saturation is unsure, and a real face may go on reacting."}, {"member": "Co(iPr-amd)2", "note": "None up to 923 K in rev-vdW-DF2, r²SCAN+rVV10, optB88-vdW and RPBE. As the precursor lands, a ligand already lets go of much of its hold on the metal, so its binding includes that, and its first barriers aren't those of the whole molecule. Whether a search finds such a form is partly chance, and can make similar precursors' binding differ by over 2 eV. The precursor's carbon has no sink in the model's main runs, so any that stays shuts the face, and limits the growth by assumption. A lack of deposition by the precursor alone, or a window's upper end, is therefore no sign that it's stable. In the other limit, if its carbon can also become graphite with no barrier, which may be too easy, the precursor alone first goes on depositing at 375 °C in rev-vdW-DF2. Only bare C atoms and chains become graphite, so any other fragments can jam the face, and delay that by over 100 K. Each functional takes free Co(iPr-amd)2 at its own lowest spin, with 1 unpaired electron in rev-vdW-DF2, but 3 in r²SCAN+rVV10 and 3 in RPBE. On the face they all began from rev-vdW-DF2's spin, so one that favours another may bind it too weakly, by up to several tenths of an eV. Near or below the simulated amounts of C*, DFT's layers rebuild the face or react, so their saturation is unsure, and a real face may go on reacting."}, {"member": "Co(tmeda)Cl2", "note": "None up to 923 K in rev-vdW-DF2, r²SCAN+rVV10, optB88-vdW and RPBE. The cycles already deposit from 848 K in optB88-vdW (solid C), and only the favouring of that solid keeps this from counting. How much of it would form wasn't calculated. The precursor's carbon has no sink in the model's main runs, so any that stays shuts the face, and limits the growth by assumption. A lack of deposition by the precursor alone, or a window's upper end, is therefore no sign that it's stable. In the other limit, if its carbon can also become graphite with no barrier, which may be too easy, the precursor alone still stops up to 650 °C in rev-vdW-DF2. Other residues, or fragments that don't reach bare C, can still shut the face, so that is no sign of stability either. Near or below the simulated amounts of C*, DFT's layers rebuild the face or react, so their saturation is unsure, and a real face may go on reacting."}, {"member": "Co2(CO)8", "note": "None up to 923 K in rev-vdW-DF2, r²SCAN+rVV10 and optB88-vdW. Perhaps lower in RPBE. The cycles already deposit from 323 K in rev-vdW-DF2 (solid C), 323 K in r²SCAN+rVV10 (solid C) and 323 K in optB88-vdW (solid C), and only the favouring of that solid keeps this from counting. How much of it would form wasn't calculated. With no Hubbard U, rev-vdW-DF2 forms CoO from its elements with a static energy of -1.58 eV, 32% less in size than r²SCAN+rVV10's -2.33, so it may miss an oxide. The precursor's carbon has no sink in the model's main runs, so any that stays shuts the face, and limits the growth by assumption. A lack of deposition by the precursor alone, or a window's upper end, is therefore no sign that it's stable. In the other limit, if its carbon can also become graphite with no barrier, which may be too easy, the precursor alone first goes on depositing at 50 °C in rev-vdW-DF2. Only bare C atoms and chains become graphite, so any other fragments can jam the face, and delay that by over 100 K. Near or below the simulated amounts of C*, DFT's layers rebuild the face or react, so their saturation is unsure, and a real face may go on reacting.", "RPBE": 323.0}, {"member": "CoCl2", "note": "None up to 923 K in r²SCAN+rVV10 and RPBE. For this halide the functionals may err downhill. rev-vdW-DF2's enthalpy of 1/2 [CoCl2]2(g) → Co(s) + Cl2(g) at 25 °C is 0.99 eV, 40% under ωB97M-V's 1.66 (which uses the metal's measured sublimation), and optB88-vdW's is near it. So their growth, above all by the precursor alone, may be false or begin too cold. In rev-vdW-DF2 CoCl2's dose is over 10,000 times its vapour pressure at 50 to 225 °C, so it would probably just condense there. The model doesn't let it, so any growth there may be false.", "rev-vdW-DF2": 573.0, "optB88-vdW": 623.0}, {"member": "CoCp(CO)2", "note": "None up to 923 K in rev-vdW-DF2, r²SCAN+rVV10, optB88-vdW and RPBE. With no Hubbard U, rev-vdW-DF2 forms CoO from its elements with a static energy of -1.58 eV, 32% less in size than r²SCAN+rVV10's -2.33, so it may miss an oxide. The precursor's carbon has no sink in the model's main runs, so any that stays shuts the face, and limits the growth by assumption. A lack of deposition by the precursor alone, or a window's upper end, is therefore no sign that it's stable. In the other limit, if its carbon can also become graphite with no barrier, which may be too easy, the precursor alone first goes on depositing at 225 °C in rev-vdW-DF2. Only bare C atoms and chains become graphite, so any other fragments can jam the face, and delay that by over 100 K. Near or below the simulated amounts of C*, DFT's layers rebuild the face or react, so their saturation is unsure, and a real face may go on reacting."}, {"member": "CoCp2", "note": "None up to 923 K in rev-vdW-DF2, r²SCAN+rVV10, optB88-vdW and RPBE. The precursor's carbon has no sink in the model's main runs, so any that stays shuts the face, and limits the growth by assumption. A lack of deposition by the precursor alone, or a window's upper end, is therefore no sign that it's stable. In the other limit, if its carbon can also become graphite with no barrier, which may be too easy, the precursor alone first goes on depositing at 200 °C in rev-vdW-DF2. Only bare C atoms and chains become graphite, so any other fragments can jam the face, and delay that by over 100 K. Near or below the simulated amounts of C*, DFT's layers rebuild the face or react, so their saturation is unsure, and a real face may go on reacting."}, {"member": "CoH(PF3)4", "note": "None up to 923 K in rev-vdW-DF2, r²SCAN+rVV10, optB88-vdW and RPBE. How much of it would form wasn't calculated. At 175 °C in optB88-vdW, where no growth is given, Co starts to deposit within 200 more cycles, though perhaps not as the pure film. A functional was run so long at one temperature at most, so growth may start late at others too. Near or below the simulated amounts of C*, DFT's layers rebuild the face or react, so their saturation is unsure, and a real face may go on reacting."}]}, {"quantity": "the lowest temperature at which the precursor by itself goes on depositing its metal, or a carbide, nitride, oxide or phosphide of it, in K", "methods_and_checks": ["Our own mean-field simulations of thermal ALD on one face of the film, every 25 °C from 50 to 650 °C, with rate constants from plane-wave DFT: rev-vdW-DF2's structures and vibrations, and each functional's single points. Doses are 10 Pa of the precursor for 2 s and 100 Pa of each co-reactant for 10 s. optB88-vdW is close kin to rev-vdW-DF2, and RPBE has no dispersion, which can give a molecule a false barrier to landing. The model has only the film's own surface and buries free carbon only where a quantity says so, so it can miss the decomposition that ends a real window. It assumes that by-products never return, so that an uphill cycle can run, that a dose of Si or B limits itself, and that just one layer of a compound film can react in a cycle, and mixes freely. It also assumes that H and a co-reactant's own species don't crowd the precursor's, though in DFT's layers they do. Many windows rest on that, so a note gives rev-vdW-DF2's value with shared crowding where it differs. Each cycle has its own list of steps, whose choice can change a carbon-bearing precursor's growth hundreds of times, and decide whether there is any. A full layer can jam, since a step's products need their whole size in it, which can give a false lack of growth. Growth can be very sensitive to those sizes: making one residue 7% smaller cut one cycle's a hundredfold, and giving fragments that differ only in H their own sizes, in place of one, moved some onsets by over 200 K, in several functionals alike. Growth counts as the film's where it's near its composition, the precursor doesn't go on depositing with its residues, and no one foreign solid stays favoured, with over one atom a nm² of its foreign elements on the face, through all the doses (in unlimited growth, the precursor's) of the last cycle, or of most of the last ones where they swing. One usually is after some dose, so a real film may be impure. Growth doesn't count as self-limited where a longer dose of the precursor, or of a co-reactant with Al or Zn, was found to raise the deposit steeply, to several layers. All four functionals put every checked deposition from a halide, a carbonyl or RuO4 too far uphill, by about half of its enthalpy's mean size, so a lack of growth, or etching, may be false even where they agree. This model missed our pass mark against published processes (70% of each outcome right, and temperatures within 50 K, better than guessing their median and 75% in order). So did an earlier version, whose cases guided its changes. It ran at its own doses, on flat faces, and is fitted to no case, but wasn't built blind to any. Growth counted, self-limited or not, at any temperature that the paper tried, unless one foreign solid stayed favoured. The figures are rev-vdW-DF2's. Its new cases are too few for a pass. Of 6 processes that grew the metal, it grew it in 3, but all of those are just old cases with one more dose. In 6 that grew an oxide or a nitride, it grew no metal, but nothing else either. For 7 precursors, its temperatures of decomposition were a mean 219 K from the published ones (42% of the absolute temperature; +162 K with its sign), or 120 K (23%; +40 K) if their carbon can become graphite, against 85 K for guessing their median. Many of the published ones are only upper bounds, and one is disputed. On the old cases, which are no test of the changes, it grew the metal in 19 of the 24 that did (RPBE in 4, and rev-vdW-DF2 in 2 if every adsorbate crowds every other), and wrongly in 3 of the 11 that didn't. It was off by 78 K (16%; +58 K) in 18 lowest reported temperatures of growth, against 47 K for guessing, and by 267 K (50%; +255 K) in 8 of decomposition, or 126 K (24%; +37 K) with graphite, against 86 K. Temperatures outside 50 to 650 °C count as those ends, and without graphite 9 of the 15 precursors didn't decompose below 650 °C. Most of the processes that grew the metal burn the ligands of Ru, Rh or Ir, and none confirms the model's growth from a chloride, or of a silicide or an aluminide. The model also missed our pass mark on published processes for Co, Cu, Ni, Pt, W and four nitrides, with no silicide or aluminide among them. They were listed beforehand, but the model was then changed after runs on closely related cycles, and a few weren't calculated. In rev-vdW-DF2 it grew the metal in 13 of 15 that did (7 if every adsorbate crowds every other, and 4 in RPBE), though two of those were only a Cu precursor's own decomposition. The count stayed at 13 until more of nitrogen's steps were added, which made it 14, but that came after these results had been seen, so the gain is no test. It grew the metal in just 2 of 12 more that had been set aside as poorer tests. It grew a conducting nitride in 2 of 10 that did, and only from 450 °C. Of 28 that gave an oxide, another nitride or nothing, it wrongly grew the conductor in 11 (4 with that crowding), and nothing in 14. With O₂ or O₃ as the only co-reactant, all 12 processes of Co, Cu, Ni and W really gave oxides, but it gave the metal in 7. It was off by a mean 122 K (23% of the absolute temperature; +89 K with its sign) in 11 lowest reported temperatures of growth, most of all on the nitrides, against 79 K for guessing their median. In 11 temperatures of decomposition, many only bounds and none on Cu or Ni, it was off by 264 K (51%; +264 K), or 135 K (26%; +84 K) with graphite, against 66 K. Those figures count as 650 °C the 2 that didn't grow below that, and the 7 that didn't decompose (1 with graphite)."], "members": [{"member": "Co(CH2CHCH2)(CO)3", "note": "No temperature can be given in rev-vdW-DF2, optB88-vdW and RPBE. With shared crowding, 748 K. With no Hubbard U, rev-vdW-DF2 forms CoO from its elements with a static energy of -1.58 eV, 32% less in size than r²SCAN+rVV10's -2.33, so it may miss an oxide. The precursor's carbon has no sink in the model's main runs, so any that stays shuts the face, and limits the growth by assumption. A lack of deposition by the precursor alone, or a window's upper end, is therefore no sign that it's stable. In the other limit, if its carbon can also become graphite with no barrier, which may be too easy, the precursor alone first goes on depositing at 100 °C in rev-vdW-DF2. Only bare C atoms and chains become graphite, so any other fragments can jam the face, and delay that by over 100 K. Near or below the simulated amounts of C*, DFT's layers rebuild the face or react, so their saturation is unsure, and a real face may go on reacting."}, {"member": "Co(CO)3(NO)", "note": "No temperature can be given in RPBE. With no Hubbard U, rev-vdW-DF2 forms CoO from its elements with a static energy of -1.58 eV, 32% less in size than r²SCAN+rVV10's -2.33, so it may miss an oxide. The precursor's carbon has no sink in the model's main runs, so any that stays shuts the face, and limits the growth by assumption. A lack of deposition by the precursor alone, or a window's upper end, is therefore no sign that it's stable. In the other limit, if its carbon can also become graphite with no barrier, which may be too easy, the precursor alone first goes on depositing at 225 °C in rev-vdW-DF2. Only bare C atoms and chains become graphite, so any other fragments can jam the face, and delay that by over 100 K.", "rev-vdW-DF2": 498.0, "r²SCAN+rVV10": 448.0, "optB88-vdW": 498.0}, {"member": "Co(EtCp)2", "note": "No temperature can be given in rev-vdW-DF2, r²SCAN+rVV10, optB88-vdW and RPBE. The precursor's carbon has no sink in the model's main runs, so any that stays shuts the face, and limits the growth by assumption. A lack of deposition by the precursor alone, or a window's upper end, is therefore no sign that it's stable. In the other limit, if its carbon can also become graphite with no barrier, which may be too easy, the precursor alone first goes on depositing at 200 °C in rev-vdW-DF2. Only bare C atoms and chains become graphite, so any other fragments can jam the face, and delay that by over 100 K. Near or below the simulated amounts of C*, DFT's layers rebuild the face or react, so their saturation is unsure, and a real face may go on reacting."}, {"member": "Co(Me-amd)2", "note": "No temperature can be given in rev-vdW-DF2, r²SCAN+rVV10, optB88-vdW and RPBE. The precursor's carbon has no sink in the model's main runs, so any that stays shuts the face, and limits the growth by assumption. A lack of deposition by the precursor alone, or a window's upper end, is therefore no sign that it's stable. In the other limit, if its carbon can also become graphite with no barrier, which may be too easy, the precursor alone first goes on depositing at 250 °C in rev-vdW-DF2. Only bare C atoms and chains become graphite, so any other fragments can jam the face, and delay that by over 100 K. Each functional takes free Co(Me-amd)2 at its own lowest spin, with 1 unpaired electron in rev-vdW-DF2, but 3 in r²SCAN+rVV10. On the face they all began from rev-vdW-DF2's spin, so one that favours another may bind it too weakly, by up to several tenths of an eV. Near or below the simulated amounts of C*, DFT's layers rebuild the face or react, so their saturation is unsure, and a real face may go on reacting."}, {"member": "Co(acac)2", "note": "No temperature can be given in rev-vdW-DF2, r²SCAN+rVV10, optB88-vdW and RPBE. With no Hubbard U, rev-vdW-DF2 forms CoO from its elements with a static energy of -1.58 eV, 32% less in size than r²SCAN+rVV10's -2.33, so it may miss an oxide. The precursor's carbon has no sink in the model's main runs, so any that stays shuts the face, and limits the growth by assumption. A lack of deposition by the precursor alone, or a window's upper end, is therefore no sign that it's stable. In the other limit, if its carbon can also become graphite with no barrier, which may be too easy, the precursor alone first goes on depositing at 150 °C in rev-vdW-DF2. Only bare C atoms and chains become graphite, so any other fragments can jam the face, and delay that by over 100 K. Each functional takes free Co(acac)2 at its own lowest spin, with 1 unpaired electron in rev-vdW-DF2, but 3 in r²SCAN+rVV10. On the face they all began from rev-vdW-DF2's spin, so one that favours another may bind it too weakly, by up to several tenths of an eV. Near or below the simulated amounts of C*, DFT's layers rebuild the face or react, so their saturation is unsure, and a real face may go on reacting."}, {"member": "Co(acac)3", "note": "No temperature can be given in rev-vdW-DF2, r²SCAN+rVV10, optB88-vdW and RPBE. With no Hubbard U, rev-vdW-DF2 forms CoO from its elements with a static energy of -1.58 eV, 32% less in size than r²SCAN+rVV10's -2.33, so it may miss an oxide. As the precursor lands, a ligand already lets go of much of its hold on the metal, so its binding includes that, and its first barriers aren't those of the whole molecule. Whether a search finds such a form is partly chance, and can make similar precursors' binding differ by over 2 eV. The precursor's carbon has no sink in the model's main runs, so any that stays shuts the face, and limits the growth by assumption. A lack of deposition by the precursor alone, or a window's upper end, is therefore no sign that it's stable. In the other limit, if its carbon can also become graphite with no barrier, which may be too easy, the precursor alone first goes on depositing at 175 °C in rev-vdW-DF2. Only bare C atoms and chains become graphite, so any other fragments can jam the face, and delay that by over 100 K. Near or below the simulated amounts of C*, DFT's layers rebuild the face or react, so their saturation is unsure, and a real face may go on reacting."}, {"member": "Co(iPr-amd)2", "note": "No temperature can be given in rev-vdW-DF2, r²SCAN+rVV10, optB88-vdW and RPBE. As the precursor lands, a ligand already lets go of much of its hold on the metal, so its binding includes that, and its first barriers aren't those of the whole molecule. Whether a search finds such a form is partly chance, and can make similar precursors' binding differ by over 2 eV. The precursor's carbon has no sink in the model's main runs, so any that stays shuts the face, and limits the growth by assumption. A lack of deposition by the precursor alone, or a window's upper end, is therefore no sign that it's stable. In the other limit, if its carbon can also become graphite with no barrier, which may be too easy, the precursor alone first goes on depositing at 375 °C in rev-vdW-DF2. Only bare C atoms and chains become graphite, so any other fragments can jam the face, and delay that by over 100 K. Each functional takes free Co(iPr-amd)2 at its own lowest spin, with 1 unpaired electron in rev-vdW-DF2, but 3 in r²SCAN+rVV10 and 3 in RPBE. On the face they all began from rev-vdW-DF2's spin, so one that favours another may bind it too weakly, by up to several tenths of an eV. Near or below the simulated amounts of C*, DFT's layers rebuild the face or react, so their saturation is unsure, and a real face may go on reacting."}, {"member": "Co(tmeda)Cl2", "note": "No temperature can be given in rev-vdW-DF2, r²SCAN+rVV10, optB88-vdW and RPBE. The precursor's carbon has no sink in the model's main runs, so any that stays shuts the face, and limits the growth by assumption. A lack of deposition by the precursor alone, or a window's upper end, is therefore no sign that it's stable. In the other limit, if its carbon can also become graphite with no barrier, which may be too easy, the precursor alone still stops up to 650 °C in rev-vdW-DF2. Other residues, or fragments that don't reach bare C, can still shut the face, so that is no sign of stability either. Near or below the simulated amounts of C*, DFT's layers rebuild the face or react, so their saturation is unsure, and a real face may go on reacting."}, {"member": "Co2(CO)8", "note": "Perhaps lower in rev-vdW-DF2, r²SCAN+rVV10, optB88-vdW and RPBE. With no Hubbard U, rev-vdW-DF2 forms CoO from its elements with a static energy of -1.58 eV, 32% less in size than r²SCAN+rVV10's -2.33, so it may miss an oxide. The precursor's carbon has no sink in the model's main runs, so any that stays shuts the face, and limits the growth by assumption. A lack of deposition by the precursor alone, or a window's upper end, is therefore no sign that it's stable. In the other limit, if its carbon can also become graphite with no barrier, which may be too easy, the precursor alone first goes on depositing at 50 °C in rev-vdW-DF2. Only bare C atoms and chains become graphite, so any other fragments can jam the face, and delay that by over 100 K. Near or below the simulated amounts of C*, DFT's layers rebuild the face or react, so their saturation is unsure, and a real face may go on reacting.", "rev-vdW-DF2": 323.0, "r²SCAN+rVV10": 323.0, "optB88-vdW": 323.0, "RPBE": 323.0}, {"member": "CoCl2", "note": "None up to 923 K in r²SCAN+rVV10 and RPBE. For this halide the functionals may err downhill. rev-vdW-DF2's enthalpy of 1/2 [CoCl2]2(g) → Co(s) + Cl2(g) at 25 °C is 0.99 eV, 40% under ωB97M-V's 1.66 (which uses the metal's measured sublimation), and optB88-vdW's is near it. So their growth, above all by the precursor alone, may be false or begin too cold. In rev-vdW-DF2 CoCl2's dose is over 10,000 times its vapour pressure at 50 to 225 °C, so it would probably just condense there. The model doesn't let it, so any growth there may be false.", "rev-vdW-DF2": 573.0, "optB88-vdW": 623.0}, {"member": "CoCp(CO)2", "note": "No temperature can be given in rev-vdW-DF2, r²SCAN+rVV10, optB88-vdW and RPBE. With no Hubbard U, rev-vdW-DF2 forms CoO from its elements with a static energy of -1.58 eV, 32% less in size than r²SCAN+rVV10's -2.33, so it may miss an oxide. The precursor's carbon has no sink in the model's main runs, so any that stays shuts the face, and limits the growth by assumption. A lack of deposition by the precursor alone, or a window's upper end, is therefore no sign that it's stable. In the other limit, if its carbon can also become graphite with no barrier, which may be too easy, the precursor alone first goes on depositing at 225 °C in rev-vdW-DF2. Only bare C atoms and chains become graphite, so any other fragments can jam the face, and delay that by over 100 K. Near or below the simulated amounts of C*, DFT's layers rebuild the face or react, so their saturation is unsure, and a real face may go on reacting."}, {"member": "CoCp2", "note": "No temperature can be given in rev-vdW-DF2, r²SCAN+rVV10, optB88-vdW and RPBE. The precursor's carbon has no sink in the model's main runs, so any that stays shuts the face, and limits the growth by assumption. A lack of deposition by the precursor alone, or a window's upper end, is therefore no sign that it's stable. In the other limit, if its carbon can also become graphite with no barrier, which may be too easy, the precursor alone first goes on depositing at 200 °C in rev-vdW-DF2. Only bare C atoms and chains become graphite, so any other fragments can jam the face, and delay that by over 100 K. Near or below the simulated amounts of C*, DFT's layers rebuild the face or react, so their saturation is unsure, and a real face may go on reacting."}, {"member": "CoH(PF3)4", "note": "None up to 923 K in RPBE. Perhaps lower in optB88-vdW.", "rev-vdW-DF2": 348.0, "r²SCAN+rVV10": 573.0, "optB88-vdW": 323.0}]}, {"quantity": "the lowest temperature at which one dose of the precursor by itself leaves a C atom a nm² in broken ligands, in K", "methods_and_checks": ["Our own mean-field simulations of thermal ALD on one face of the film, every 25 °C from 50 to 650 °C, with rate constants from plane-wave DFT: rev-vdW-DF2's structures and vibrations, and each functional's single points. Doses are 10 Pa of the precursor for 2 s and 100 Pa of each co-reactant for 10 s. optB88-vdW is close kin to rev-vdW-DF2, and RPBE has no dispersion, which can give a molecule a false barrier to landing. The model has only the film's own surface and buries free carbon only where a quantity says so, so it can miss the decomposition that ends a real window. It assumes that by-products never return, so that an uphill cycle can run, that a dose of Si or B limits itself, and that just one layer of a compound film can react in a cycle, and mixes freely. It also assumes that H and a co-reactant's own species don't crowd the precursor's, though in DFT's layers they do. Many windows rest on that, so a note gives rev-vdW-DF2's value with shared crowding where it differs. Each cycle has its own list of steps, whose choice can change a carbon-bearing precursor's growth hundreds of times, and decide whether there is any. A full layer can jam, since a step's products need their whole size in it, which can give a false lack of growth. Growth can be very sensitive to those sizes: making one residue 7% smaller cut one cycle's a hundredfold, and giving fragments that differ only in H their own sizes, in place of one, moved some onsets by over 200 K, in several functionals alike. Growth counts as the film's where it's near its composition, the precursor doesn't go on depositing with its residues, and no one foreign solid stays favoured, with over one atom a nm² of its foreign elements on the face, through all the doses (in unlimited growth, the precursor's) of the last cycle, or of most of the last ones where they swing. One usually is after some dose, so a real film may be impure. Growth doesn't count as self-limited where a longer dose of the precursor, or of a co-reactant with Al or Zn, was found to raise the deposit steeply, to several layers. All four functionals put every checked deposition from a halide, a carbonyl or RuO4 too far uphill, by about half of its enthalpy's mean size, so a lack of growth, or etching, may be false even where they agree. This model missed our pass mark against published processes (70% of each outcome right, and temperatures within 50 K, better than guessing their median and 75% in order). So did an earlier version, whose cases guided its changes. It ran at its own doses, on flat faces, and is fitted to no case, but wasn't built blind to any. Growth counted, self-limited or not, at any temperature that the paper tried, unless one foreign solid stayed favoured. The figures are rev-vdW-DF2's. Its new cases are too few for a pass. Of 6 processes that grew the metal, it grew it in 3, but all of those are just old cases with one more dose. In 6 that grew an oxide or a nitride, it grew no metal, but nothing else either. For 7 precursors, its temperatures of decomposition were a mean 219 K from the published ones (42% of the absolute temperature; +162 K with its sign), or 120 K (23%; +40 K) if their carbon can become graphite, against 85 K for guessing their median. Many of the published ones are only upper bounds, and one is disputed. On the old cases, which are no test of the changes, it grew the metal in 19 of the 24 that did (RPBE in 4, and rev-vdW-DF2 in 2 if every adsorbate crowds every other), and wrongly in 3 of the 11 that didn't. It was off by 78 K (16%; +58 K) in 18 lowest reported temperatures of growth, against 47 K for guessing, and by 267 K (50%; +255 K) in 8 of decomposition, or 126 K (24%; +37 K) with graphite, against 86 K. Temperatures outside 50 to 650 °C count as those ends, and without graphite 9 of the 15 precursors didn't decompose below 650 °C. Most of the processes that grew the metal burn the ligands of Ru, Rh or Ir, and none confirms the model's growth from a chloride, or of a silicide or an aluminide. The model also missed our pass mark on published processes for Co, Cu, Ni, Pt, W and four nitrides, with no silicide or aluminide among them. They were listed beforehand, but the model was then changed after runs on closely related cycles, and a few weren't calculated. In rev-vdW-DF2 it grew the metal in 13 of 15 that did (7 if every adsorbate crowds every other, and 4 in RPBE), though two of those were only a Cu precursor's own decomposition. The count stayed at 13 until more of nitrogen's steps were added, which made it 14, but that came after these results had been seen, so the gain is no test. It grew the metal in just 2 of 12 more that had been set aside as poorer tests. It grew a conducting nitride in 2 of 10 that did, and only from 450 °C. Of 28 that gave an oxide, another nitride or nothing, it wrongly grew the conductor in 11 (4 with that crowding), and nothing in 14. With O₂ or O₃ as the only co-reactant, all 12 processes of Co, Cu, Ni and W really gave oxides, but it gave the metal in 7. It was off by a mean 122 K (23% of the absolute temperature; +89 K with its sign) in 11 lowest reported temperatures of growth, most of all on the nitrides, against 79 K for guessing their median. In 11 temperatures of decomposition, many only bounds and none on Cu or Ni, it was off by 264 K (51%; +264 K), or 135 K (26%; +84 K) with graphite, against 66 K. Those figures count as 650 °C the 2 that didn't grow below that, and the 7 that didn't decompose (1 with graphite)."], "members": [{"member": "Co(CH2CHCH2)(CO)3", "note": "Perhaps lower in rev-vdW-DF2, r²SCAN+rVV10, optB88-vdW and RPBE. With no Hubbard U, rev-vdW-DF2 forms CoO from its elements with a static energy of -1.58 eV, 32% less in size than r²SCAN+rVV10's -2.33, so it may miss an oxide. The precursor's carbon has no sink in the model's main runs, so any that stays shuts the face, and limits the growth by assumption. A lack of deposition by the precursor alone, or a window's upper end, is therefore no sign that it's stable. In the other limit, if its carbon can also become graphite with no barrier, which may be too easy, the precursor alone first goes on depositing at 100 °C in rev-vdW-DF2. Only bare C atoms and chains become graphite, so any other fragments can jam the face, and delay that by over 100 K. Near or below the simulated amounts of C*, DFT's layers rebuild the face or react, so their saturation is unsure, and a real face may go on reacting.", "rev-vdW-DF2": 323.0, "r²SCAN+rVV10": 323.0, "optB88-vdW": 323.0, "RPBE": 323.0}, {"member": "Co(CO)3(NO)", "note": "None up to 923 K in rev-vdW-DF2, r²SCAN+rVV10, optB88-vdW and RPBE. In optB88-vdW it may lie at a temperature above 673 K whose equations couldn't be integrated. With no Hubbard U, rev-vdW-DF2 forms CoO from its elements with a static energy of -1.58 eV, 32% less in size than r²SCAN+rVV10's -2.33, so it may miss an oxide. The precursor's carbon has no sink in the model's main runs, so any that stays shuts the face, and limits the growth by assumption. A lack of deposition by the precursor alone, or a window's upper end, is therefore no sign that it's stable. In the other limit, if its carbon can also become graphite with no barrier, which may be too easy, the precursor alone first goes on depositing at 225 °C in rev-vdW-DF2. Only bare C atoms and chains become graphite, so any other fragments can jam the face, and delay that by over 100 K."}, {"member": "Co(EtCp)2", "note": "None up to 923 K in RPBE. Perhaps lower in rev-vdW-DF2, r²SCAN+rVV10 and optB88-vdW. The precursor's carbon has no sink in the model's main runs, so any that stays shuts the face, and limits the growth by assumption. A lack of deposition by the precursor alone, or a window's upper end, is therefore no sign that it's stable. In the other limit, if its carbon can also become graphite with no barrier, which may be too easy, the precursor alone first goes on depositing at 200 °C in rev-vdW-DF2. Only bare C atoms and chains become graphite, so any other fragments can jam the face, and delay that by over 100 K. Near or below the simulated amounts of C*, DFT's layers rebuild the face or react, so their saturation is unsure, and a real face may go on reacting.", "rev-vdW-DF2": 323.0, "r²SCAN+rVV10": 323.0, "optB88-vdW": 323.0}, {"member": "Co(Me-amd)2", "note": "None up to 923 K in RPBE. Perhaps lower in rev-vdW-DF2, r²SCAN+rVV10 and optB88-vdW. The precursor's carbon has no sink in the model's main runs, so any that stays shuts the face, and limits the growth by assumption. A lack of deposition by the precursor alone, or a window's upper end, is therefore no sign that it's stable. In the other limit, if its carbon can also become graphite with no barrier, which may be too easy, the precursor alone first goes on depositing at 250 °C in rev-vdW-DF2. Only bare C atoms and chains become graphite, so any other fragments can jam the face, and delay that by over 100 K. Each functional takes free Co(Me-amd)2 at its own lowest spin, with 1 unpaired electron in rev-vdW-DF2, but 3 in r²SCAN+rVV10. On the face they all began from rev-vdW-DF2's spin, so one that favours another may bind it too weakly, by up to several tenths of an eV. Near or below the simulated amounts of C*, DFT's layers rebuild the face or react, so their saturation is unsure, and a real face may go on reacting.", "rev-vdW-DF2": 323.0, "r²SCAN+rVV10": 323.0, "optB88-vdW": 323.0}, {"member": "Co(acac)2", "note": "None up to 923 K in RPBE. Perhaps lower in rev-vdW-DF2, r²SCAN+rVV10 and optB88-vdW. With no Hubbard U, rev-vdW-DF2 forms CoO from its elements with a static energy of -1.58 eV, 32% less in size than r²SCAN+rVV10's -2.33, so it may miss an oxide. The precursor's carbon has no sink in the model's main runs, so any that stays shuts the face, and limits the growth by assumption. A lack of deposition by the precursor alone, or a window's upper end, is therefore no sign that it's stable. In the other limit, if its carbon can also become graphite with no barrier, which may be too easy, the precursor alone first goes on depositing at 150 °C in rev-vdW-DF2. Only bare C atoms and chains become graphite, so any other fragments can jam the face, and delay that by over 100 K. Each functional takes free Co(acac)2 at its own lowest spin, with 1 unpaired electron in rev-vdW-DF2, but 3 in r²SCAN+rVV10. On the face they all began from rev-vdW-DF2's spin, so one that favours another may bind it too weakly, by up to several tenths of an eV. Near or below the simulated amounts of C*, DFT's layers rebuild the face or react, so their saturation is unsure, and a real face may go on reacting.", "rev-vdW-DF2": 323.0, "r²SCAN+rVV10": 323.0, "optB88-vdW": 323.0}, {"member": "Co(acac)3", "note": "None up to 923 K in RPBE. Perhaps lower in rev-vdW-DF2, r²SCAN+rVV10 and optB88-vdW. With no Hubbard U, rev-vdW-DF2 forms CoO from its elements with a static energy of -1.58 eV, 32% less in size than r²SCAN+rVV10's -2.33, so it may miss an oxide. As the precursor lands, a ligand already lets go of much of its hold on the metal, so its binding includes that, and its first barriers aren't those of the whole molecule. Whether a search finds such a form is partly chance, and can make similar precursors' binding differ by over 2 eV. The precursor's carbon has no sink in the model's main runs, so any that stays shuts the face, and limits the growth by assumption. A lack of deposition by the precursor alone, or a window's upper end, is therefore no sign that it's stable. In the other limit, if its carbon can also become graphite with no barrier, which may be too easy, the precursor alone first goes on depositing at 175 °C in rev-vdW-DF2. Only bare C atoms and chains become graphite, so any other fragments can jam the face, and delay that by over 100 K. Near or below the simulated amounts of C*, DFT's layers rebuild the face or react, so their saturation is unsure, and a real face may go on reacting.", "rev-vdW-DF2": 323.0, "r²SCAN+rVV10": 323.0, "optB88-vdW": 323.0}, {"member": "Co(iPr-amd)2", "note": "None up to 923 K in RPBE. Perhaps lower in rev-vdW-DF2, r²SCAN+rVV10 and optB88-vdW. As the precursor lands, a ligand already lets go of much of its hold on the metal, so its binding includes that, and its first barriers aren't those of the whole molecule. Whether a search finds such a form is partly chance, and can make similar precursors' binding differ by over 2 eV. The precursor's carbon has no sink in the model's main runs, so any that stays shuts the face, and limits the growth by assumption. A lack of deposition by the precursor alone, or a window's upper end, is therefore no sign that it's stable. In the other limit, if its carbon can also become graphite with no barrier, which may be too easy, the precursor alone first goes on depositing at 375 °C in rev-vdW-DF2. Only bare C atoms and chains become graphite, so any other fragments can jam the face, and delay that by over 100 K. Each functional takes free Co(iPr-amd)2 at its own lowest spin, with 1 unpaired electron in rev-vdW-DF2, but 3 in r²SCAN+rVV10 and 3 in RPBE. On the face they all began from rev-vdW-DF2's spin, so one that favours another may bind it too weakly, by up to several tenths of an eV. Near or below the simulated amounts of C*, DFT's layers rebuild the face or react, so their saturation is unsure, and a real face may go on reacting.", "rev-vdW-DF2": 323.0, "r²SCAN+rVV10": 323.0, "optB88-vdW": 323.0}, {"member": "Co(tmeda)Cl2", "note": "None up to 923 K in RPBE. The precursor's carbon has no sink in the model's main runs, so any that stays shuts the face, and limits the growth by assumption. A lack of deposition by the precursor alone, or a window's upper end, is therefore no sign that it's stable. In the other limit, if its carbon can also become graphite with no barrier, which may be too easy, the precursor alone still stops up to 650 °C in rev-vdW-DF2. Other residues, or fragments that don't reach bare C, can still shut the face, so that is no sign of stability either. Near or below the simulated amounts of C*, DFT's layers rebuild the face or react, so their saturation is unsure, and a real face may go on reacting.", "r²SCAN+rVV10": 498.0}, {"member": "Co2(CO)8", "note": "None up to 923 K in rev-vdW-DF2, r²SCAN+rVV10, optB88-vdW and RPBE. With no Hubbard U, rev-vdW-DF2 forms CoO from its elements with a static energy of -1.58 eV, 32% less in size than r²SCAN+rVV10's -2.33, so it may miss an oxide. The precursor's carbon has no sink in the model's main runs, so any that stays shuts the face, and limits the growth by assumption. A lack of deposition by the precursor alone, or a window's upper end, is therefore no sign that it's stable. In the other limit, if its carbon can also become graphite with no barrier, which may be too easy, the precursor alone first goes on depositing at 50 °C in rev-vdW-DF2. Only bare C atoms and chains become graphite, so any other fragments can jam the face, and delay that by over 100 K. Near or below the simulated amounts of C*, DFT's layers rebuild the face or react, so their saturation is unsure, and a real face may go on reacting."}, {"member": "CoCp(CO)2", "note": "Perhaps lower in rev-vdW-DF2, r²SCAN+rVV10 and optB88-vdW. With no Hubbard U, rev-vdW-DF2 forms CoO from its elements with a static energy of -1.58 eV, 32% less in size than r²SCAN+rVV10's -2.33, so it may miss an oxide. The precursor's carbon has no sink in the model's main runs, so any that stays shuts the face, and limits the growth by assumption. A lack of deposition by the precursor alone, or a window's upper end, is therefore no sign that it's stable. In the other limit, if its carbon can also become graphite with no barrier, which may be too easy, the precursor alone first goes on depositing at 225 °C in rev-vdW-DF2. Only bare C atoms and chains become graphite, so any other fragments can jam the face, and delay that by over 100 K. Near or below the simulated amounts of C*, DFT's layers rebuild the face or react, so their saturation is unsure, and a real face may go on reacting.", "rev-vdW-DF2": 323.0, "r²SCAN+rVV10": 323.0, "optB88-vdW": 323.0, "RPBE": 423.0}, {"member": "CoCp2", "note": "None up to 923 K in RPBE. Perhaps lower in rev-vdW-DF2, r²SCAN+rVV10 and optB88-vdW. The precursor's carbon has no sink in the model's main runs, so any that stays shuts the face, and limits the growth by assumption. A lack of deposition by the precursor alone, or a window's upper end, is therefore no sign that it's stable. In the other limit, if its carbon can also become graphite with no barrier, which may be too easy, the precursor alone first goes on depositing at 200 °C in rev-vdW-DF2. Only bare C atoms and chains become graphite, so any other fragments can jam the face, and delay that by over 100 K. Near or below the simulated amounts of C*, DFT's layers rebuild the face or react, so their saturation is unsure, and a real face may go on reacting.", "rev-vdW-DF2": 323.0, "r²SCAN+rVV10": 323.0, "optB88-vdW": 323.0}]}, {"quantity": "the lowest temperature at which the precursor by itself goes on depositing if its carbon can also become graphite with no barrier, in K", "methods_and_checks": ["Our own mean-field simulations of thermal ALD on one face of the film, every 25 °C from 50 to 650 °C, with rate constants from plane-wave DFT: rev-vdW-DF2's structures and vibrations, and each functional's single points. Doses are 10 Pa of the precursor for 2 s and 100 Pa of each co-reactant for 10 s. optB88-vdW is close kin to rev-vdW-DF2, and RPBE has no dispersion, which can give a molecule a false barrier to landing. The model has only the film's own surface and buries free carbon only where a quantity says so, so it can miss the decomposition that ends a real window. It assumes that by-products never return, so that an uphill cycle can run, that a dose of Si or B limits itself, and that just one layer of a compound film can react in a cycle, and mixes freely. It also assumes that H and a co-reactant's own species don't crowd the precursor's, though in DFT's layers they do. Many windows rest on that, so a note gives rev-vdW-DF2's value with shared crowding where it differs. Each cycle has its own list of steps, whose choice can change a carbon-bearing precursor's growth hundreds of times, and decide whether there is any. A full layer can jam, since a step's products need their whole size in it, which can give a false lack of growth. Growth can be very sensitive to those sizes: making one residue 7% smaller cut one cycle's a hundredfold, and giving fragments that differ only in H their own sizes, in place of one, moved some onsets by over 200 K, in several functionals alike. Growth counts as the film's where it's near its composition, the precursor doesn't go on depositing with its residues, and no one foreign solid stays favoured, with over one atom a nm² of its foreign elements on the face, through all the doses (in unlimited growth, the precursor's) of the last cycle, or of most of the last ones where they swing. One usually is after some dose, so a real film may be impure. Growth doesn't count as self-limited where a longer dose of the precursor, or of a co-reactant with Al or Zn, was found to raise the deposit steeply, to several layers. All four functionals put every checked deposition from a halide, a carbonyl or RuO4 too far uphill, by about half of its enthalpy's mean size, so a lack of growth, or etching, may be false even where they agree. This model missed our pass mark against published processes (70% of each outcome right, and temperatures within 50 K, better than guessing their median and 75% in order). So did an earlier version, whose cases guided its changes. It ran at its own doses, on flat faces, and is fitted to no case, but wasn't built blind to any. Growth counted, self-limited or not, at any temperature that the paper tried, unless one foreign solid stayed favoured. The figures are rev-vdW-DF2's. Its new cases are too few for a pass. Of 6 processes that grew the metal, it grew it in 3, but all of those are just old cases with one more dose. In 6 that grew an oxide or a nitride, it grew no metal, but nothing else either. For 7 precursors, its temperatures of decomposition were a mean 219 K from the published ones (42% of the absolute temperature; +162 K with its sign), or 120 K (23%; +40 K) if their carbon can become graphite, against 85 K for guessing their median. Many of the published ones are only upper bounds, and one is disputed. On the old cases, which are no test of the changes, it grew the metal in 19 of the 24 that did (RPBE in 4, and rev-vdW-DF2 in 2 if every adsorbate crowds every other), and wrongly in 3 of the 11 that didn't. It was off by 78 K (16%; +58 K) in 18 lowest reported temperatures of growth, against 47 K for guessing, and by 267 K (50%; +255 K) in 8 of decomposition, or 126 K (24%; +37 K) with graphite, against 86 K. Temperatures outside 50 to 650 °C count as those ends, and without graphite 9 of the 15 precursors didn't decompose below 650 °C. Most of the processes that grew the metal burn the ligands of Ru, Rh or Ir, and none confirms the model's growth from a chloride, or of a silicide or an aluminide. The model also missed our pass mark on published processes for Co, Cu, Ni, Pt, W and four nitrides, with no silicide or aluminide among them. They were listed beforehand, but the model was then changed after runs on closely related cycles, and a few weren't calculated. In rev-vdW-DF2 it grew the metal in 13 of 15 that did (7 if every adsorbate crowds every other, and 4 in RPBE), though two of those were only a Cu precursor's own decomposition. The count stayed at 13 until more of nitrogen's steps were added, which made it 14, but that came after these results had been seen, so the gain is no test. It grew the metal in just 2 of 12 more that had been set aside as poorer tests. It grew a conducting nitride in 2 of 10 that did, and only from 450 °C. Of 28 that gave an oxide, another nitride or nothing, it wrongly grew the conductor in 11 (4 with that crowding), and nothing in 14. With O₂ or O₃ as the only co-reactant, all 12 processes of Co, Cu, Ni and W really gave oxides, but it gave the metal in 7. It was off by a mean 122 K (23% of the absolute temperature; +89 K with its sign) in 11 lowest reported temperatures of growth, most of all on the nitrides, against 79 K for guessing their median. In 11 temperatures of decomposition, many only bounds and none on Cu or Ni, it was off by 264 K (51%; +264 K), or 135 K (26%; +84 K) with graphite, against 66 K. Those figures count as 650 °C the 2 that didn't grow below that, and the 7 that didn't decompose (1 with graphite)."], "members": [{"member": "Co(CH2CHCH2)(CO)3", "note": "With shared crowding, 423 K. With no Hubbard U, rev-vdW-DF2 forms CoO from its elements with a static energy of -1.58 eV, 32% less in size than r²SCAN+rVV10's -2.33, so it may miss an oxide. The precursor's carbon has no sink in the model's main runs, so any that stays shuts the face, and limits the growth by assumption. A lack of deposition by the precursor alone, or a window's upper end, is therefore no sign that it's stable. In the other limit, if its carbon can also become graphite with no barrier, which may be too easy, the precursor alone first goes on depositing at 100 °C in rev-vdW-DF2. Only bare C atoms and chains become graphite, so any other fragments can jam the face, and delay that by over 100 K. Near or below the simulated amounts of C*, DFT's layers rebuild the face or react, so their saturation is unsure, and a real face may go on reacting.", "rev-vdW-DF2": 373.0, "r²SCAN+rVV10": 423.0, "optB88-vdW": 398.0, "RPBE": 423.0}, {"member": "Co(CO)3(NO)", "note": "No temperature can be given in RPBE. With no Hubbard U, rev-vdW-DF2 forms CoO from its elements with a static energy of -1.58 eV, 32% less in size than r²SCAN+rVV10's -2.33, so it may miss an oxide. The precursor's carbon has no sink in the model's main runs, so any that stays shuts the face, and limits the growth by assumption. A lack of deposition by the precursor alone, or a window's upper end, is therefore no sign that it's stable. In the other limit, if its carbon can also become graphite with no barrier, which may be too easy, the precursor alone first goes on depositing at 225 °C in rev-vdW-DF2. Only bare C atoms and chains become graphite, so any other fragments can jam the face, and delay that by over 100 K.", "rev-vdW-DF2": 498.0, "r²SCAN+rVV10": 448.0, "optB88-vdW": 498.0}, {"member": "Co(EtCp)2", "note": "No temperature can be given in RPBE. With shared crowding, 498 K. The precursor's carbon has no sink in the model's main runs, so any that stays shuts the face, and limits the growth by assumption. A lack of deposition by the precursor alone, or a window's upper end, is therefore no sign that it's stable. In the other limit, if its carbon can also become graphite with no barrier, which may be too easy, the precursor alone first goes on depositing at 200 °C in rev-vdW-DF2. Only bare C atoms and chains become graphite, so any other fragments can jam the face, and delay that by over 100 K. Near or below the simulated amounts of C*, DFT's layers rebuild the face or react, so their saturation is unsure, and a real face may go on reacting."}, {"member": "Co(Me-amd)2", "note": "No temperature can be given in RPBE. The precursor's carbon has no sink in the model's main runs, so any that stays shuts the face, and limits the growth by assumption. A lack of deposition by the precursor alone, or a window's upper end, is therefore no sign that it's stable. In the other limit, if its carbon can also become graphite with no barrier, which may be too easy, the precursor alone first goes on depositing at 250 °C in rev-vdW-DF2. Only bare C atoms and chains become graphite, so any other fragments can jam the face, and delay that by over 100 K. Each functional takes free Co(Me-amd)2 at its own lowest spin, with 1 unpaired electron in rev-vdW-DF2, but 3 in r²SCAN+rVV10. On the face they all began from rev-vdW-DF2's spin, so one that favours another may bind it too weakly, by up to several tenths of an eV. Near or below the simulated amounts of C*, DFT's layers rebuild the face or react, so their saturation is unsure, and a real face may go on reacting.", "rev-vdW-DF2": 523.0, "r²SCAN+rVV10": 573.0, "optB88-vdW": 548.0}, {"member": "Co(acac)2", "note": "No temperature can be given in RPBE. With no Hubbard U, rev-vdW-DF2 forms CoO from its elements with a static energy of -1.58 eV, 32% less in size than r²SCAN+rVV10's -2.33, so it may miss an oxide. The precursor's carbon has no sink in the model's main runs, so any that stays shuts the face, and limits the growth by assumption. A lack of deposition by the precursor alone, or a window's upper end, is therefore no sign that it's stable. In the other limit, if its carbon can also become graphite with no barrier, which may be too easy, the precursor alone first goes on depositing at 150 °C in rev-vdW-DF2. Only bare C atoms and chains become graphite, so any other fragments can jam the face, and delay that by over 100 K. Each functional takes free Co(acac)2 at its own lowest spin, with 1 unpaired electron in rev-vdW-DF2, but 3 in r²SCAN+rVV10. On the face they all began from rev-vdW-DF2's spin, so one that favours another may bind it too weakly, by up to several tenths of an eV. Near or below the simulated amounts of C*, DFT's layers rebuild the face or react, so their saturation is unsure, and a real face may go on reacting.", "rev-vdW-DF2": 423.0, "optB88-vdW": 423.0}, {"member": "Co(acac)3", "note": "No temperature can be given in RPBE. With no Hubbard U, rev-vdW-DF2 forms CoO from its elements with a static energy of -1.58 eV, 32% less in size than r²SCAN+rVV10's -2.33, so it may miss an oxide. As the precursor lands, a ligand already lets go of much of its hold on the metal, so its binding includes that, and its first barriers aren't those of the whole molecule. Whether a search finds such a form is partly chance, and can make similar precursors' binding differ by over 2 eV. The precursor's carbon has no sink in the model's main runs, so any that stays shuts the face, and limits the growth by assumption. A lack of deposition by the precursor alone, or a window's upper end, is therefore no sign that it's stable. In the other limit, if its carbon can also become graphite with no barrier, which may be too easy, the precursor alone first goes on depositing at 175 °C in rev-vdW-DF2. Only bare C atoms and chains become graphite, so any other fragments can jam the face, and delay that by over 100 K. Near or below the simulated amounts of C*, DFT's layers rebuild the face or react, so their saturation is unsure, and a real face may go on reacting.", "rev-vdW-DF2": 448.0, "optB88-vdW": 423.0}, {"member": "Co(iPr-amd)2", "note": "No temperature can be given in RPBE. As the precursor lands, a ligand already lets go of much of its hold on the metal, so its binding includes that, and its first barriers aren't those of the whole molecule. Whether a search finds such a form is partly chance, and can make similar precursors' binding differ by over 2 eV. The precursor's carbon has no sink in the model's main runs, so any that stays shuts the face, and limits the growth by assumption. A lack of deposition by the precursor alone, or a window's upper end, is therefore no sign that it's stable. In the other limit, if its carbon can also become graphite with no barrier, which may be too easy, the precursor alone first goes on depositing at 375 °C in rev-vdW-DF2. Only bare C atoms and chains become graphite, so any other fragments can jam the face, and delay that by over 100 K. Each functional takes free Co(iPr-amd)2 at its own lowest spin, with 1 unpaired electron in rev-vdW-DF2, but 3 in r²SCAN+rVV10 and 3 in RPBE. On the face they all began from rev-vdW-DF2's spin, so one that favours another may bind it too weakly, by up to several tenths of an eV. Near or below the simulated amounts of C*, DFT's layers rebuild the face or react, so their saturation is unsure, and a real face may go on reacting.", "rev-vdW-DF2": 648.0, "optB88-vdW": 648.0}, {"member": "Co(tmeda)Cl2", "note": "No temperature can be given in rev-vdW-DF2, r²SCAN+rVV10, optB88-vdW and RPBE. The precursor's carbon has no sink in the model's main runs, so any that stays shuts the face, and limits the growth by assumption. A lack of deposition by the precursor alone, or a window's upper end, is therefore no sign that it's stable. In the other limit, if its carbon can also become graphite with no barrier, which may be too easy, the precursor alone still stops up to 650 °C in rev-vdW-DF2. Other residues, or fragments that don't reach bare C, can still shut the face, so that is no sign of stability either. Near or below the simulated amounts of C*, DFT's layers rebuild the face or react, so their saturation is unsure, and a real face may go on reacting."}, {"member": "Co2(CO)8", "note": "Perhaps lower in rev-vdW-DF2, r²SCAN+rVV10, optB88-vdW and RPBE. With no Hubbard U, rev-vdW-DF2 forms CoO from its elements with a static energy of -1.58 eV, 32% less in size than r²SCAN+rVV10's -2.33, so it may miss an oxide. The precursor's carbon has no sink in the model's main runs, so any that stays shuts the face, and limits the growth by assumption. A lack of deposition by the precursor alone, or a window's upper end, is therefore no sign that it's stable. In the other limit, if its carbon can also become graphite with no barrier, which may be too easy, the precursor alone first goes on depositing at 50 °C in rev-vdW-DF2. Only bare C atoms and chains become graphite, so any other fragments can jam the face, and delay that by over 100 K. Near or below the simulated amounts of C*, DFT's layers rebuild the face or react, so their saturation is unsure, and a real face may go on reacting.", "rev-vdW-DF2": 323.0, "r²SCAN+rVV10": 323.0, "optB88-vdW": 323.0, "RPBE": 323.0}, {"member": "CoCp(CO)2", "note": "With shared crowding, 523 K. With no Hubbard U, rev-vdW-DF2 forms CoO from its elements with a static energy of -1.58 eV, 32% less in size than r²SCAN+rVV10's -2.33, so it may miss an oxide. The precursor's carbon has no sink in the model's main runs, so any that stays shuts the face, and limits the growth by assumption. A lack of deposition by the precursor alone, or a window's upper end, is therefore no sign that it's stable. In the other limit, if its carbon can also become graphite with no barrier, which may be too easy, the precursor alone first goes on depositing at 225 °C in rev-vdW-DF2. Only bare C atoms and chains become graphite, so any other fragments can jam the face, and delay that by over 100 K. Near or below the simulated amounts of C*, DFT's layers rebuild the face or react, so their saturation is unsure, and a real face may go on reacting.", "rev-vdW-DF2": 498.0, "r²SCAN+rVV10": 548.0, "optB88-vdW": 548.0, "RPBE": 548.0}, {"member": "CoCp2", "note": "No temperature can be given in RPBE. With shared crowding, 498 K. The precursor's carbon has no sink in the model's main runs, so any that stays shuts the face, and limits the growth by assumption. A lack of deposition by the precursor alone, or a window's upper end, is therefore no sign that it's stable. In the other limit, if its carbon can also become graphite with no barrier, which may be too easy, the precursor alone first goes on depositing at 200 °C in rev-vdW-DF2. Only bare C atoms and chains become graphite, so any other fragments can jam the face, and delay that by over 100 K. Near or below the simulated amounts of C*, DFT's layers rebuild the face or react, so their saturation is unsure, and a real face may go on reacting.", "r²SCAN+rVV10": 523.0, "optB88-vdW": 523.0}]}, {"quantity": "the width of the film's window of self-limited growth up to 400 °C, in K (25 for each temperature in it)", "methods_and_checks": ["Our own mean-field simulations of thermal ALD on one face of the film, every 25 °C from 50 to 650 °C, with rate constants from plane-wave DFT: rev-vdW-DF2's structures and vibrations, and each functional's single points. Doses are 10 Pa of the precursor for 2 s and 100 Pa of each co-reactant for 10 s. optB88-vdW is close kin to rev-vdW-DF2, and RPBE has no dispersion, which can give a molecule a false barrier to landing. The model has only the film's own surface and buries free carbon only where a quantity says so, so it can miss the decomposition that ends a real window. It assumes that by-products never return, so that an uphill cycle can run, that a dose of Si or B limits itself, and that just one layer of a compound film can react in a cycle, and mixes freely. It also assumes that H and a co-reactant's own species don't crowd the precursor's, though in DFT's layers they do. Many windows rest on that, so a note gives rev-vdW-DF2's value with shared crowding where it differs. Each cycle has its own list of steps, whose choice can change a carbon-bearing precursor's growth hundreds of times, and decide whether there is any. A full layer can jam, since a step's products need their whole size in it, which can give a false lack of growth. Growth can be very sensitive to those sizes: making one residue 7% smaller cut one cycle's a hundredfold, and giving fragments that differ only in H their own sizes, in place of one, moved some onsets by over 200 K, in several functionals alike. Growth counts as the film's where it's near its composition, the precursor doesn't go on depositing with its residues, and no one foreign solid stays favoured, with over one atom a nm² of its foreign elements on the face, through all the doses (in unlimited growth, the precursor's) of the last cycle, or of most of the last ones where they swing. One usually is after some dose, so a real film may be impure. Growth doesn't count as self-limited where a longer dose of the precursor, or of a co-reactant with Al or Zn, was found to raise the deposit steeply, to several layers. All four functionals put every checked deposition from a halide, a carbonyl or RuO4 too far uphill, by about half of its enthalpy's mean size, so a lack of growth, or etching, may be false even where they agree. This model missed our pass mark against published processes (70% of each outcome right, and temperatures within 50 K, better than guessing their median and 75% in order). So did an earlier version, whose cases guided its changes. It ran at its own doses, on flat faces, and is fitted to no case, but wasn't built blind to any. Growth counted, self-limited or not, at any temperature that the paper tried, unless one foreign solid stayed favoured. The figures are rev-vdW-DF2's. Its new cases are too few for a pass. Of 6 processes that grew the metal, it grew it in 3, but all of those are just old cases with one more dose. In 6 that grew an oxide or a nitride, it grew no metal, but nothing else either. For 7 precursors, its temperatures of decomposition were a mean 219 K from the published ones (42% of the absolute temperature; +162 K with its sign), or 120 K (23%; +40 K) if their carbon can become graphite, against 85 K for guessing their median. Many of the published ones are only upper bounds, and one is disputed. On the old cases, which are no test of the changes, it grew the metal in 19 of the 24 that did (RPBE in 4, and rev-vdW-DF2 in 2 if every adsorbate crowds every other), and wrongly in 3 of the 11 that didn't. It was off by 78 K (16%; +58 K) in 18 lowest reported temperatures of growth, against 47 K for guessing, and by 267 K (50%; +255 K) in 8 of decomposition, or 126 K (24%; +37 K) with graphite, against 86 K. Temperatures outside 50 to 650 °C count as those ends, and without graphite 9 of the 15 precursors didn't decompose below 650 °C. Most of the processes that grew the metal burn the ligands of Ru, Rh or Ir, and none confirms the model's growth from a chloride, or of a silicide or an aluminide. The model also missed our pass mark on published processes for Co, Cu, Ni, Pt, W and four nitrides, with no silicide or aluminide among them. They were listed beforehand, but the model was then changed after runs on closely related cycles, and a few weren't calculated. In rev-vdW-DF2 it grew the metal in 13 of 15 that did (7 if every adsorbate crowds every other, and 4 in RPBE), though two of those were only a Cu precursor's own decomposition. The count stayed at 13 until more of nitrogen's steps were added, which made it 14, but that came after these results had been seen, so the gain is no test. It grew the metal in just 2 of 12 more that had been set aside as poorer tests. It grew a conducting nitride in 2 of 10 that did, and only from 450 °C. Of 28 that gave an oxide, another nitride or nothing, it wrongly grew the conductor in 11 (4 with that crowding), and nothing in 14. With O₂ or O₃ as the only co-reactant, all 12 processes of Co, Cu, Ni and W really gave oxides, but it gave the metal in 7. It was off by a mean 122 K (23% of the absolute temperature; +89 K with its sign) in 11 lowest reported temperatures of growth, most of all on the nitrides, against 79 K for guessing their median. In 11 temperatures of decomposition, many only bounds and none on Cu or Ni, it was off by 264 K (51%; +264 K), or 135 K (26%; +84 K) with graphite, against 66 K. Those figures count as 650 °C the 2 that didn't grow below that, and the 7 that didn't decompose (1 with graphite)."], "members": [{"member": "Co(CH2CHCH2)(CO)3", "note": "With no Hubbard U, rev-vdW-DF2 forms CoO from its elements with a static energy of -1.58 eV, 32% less in size than r²SCAN+rVV10's -2.33, so it may miss an oxide. The precursor's carbon has no sink in the model's main runs, so any that stays shuts the face, and limits the growth by assumption. A lack of deposition by the precursor alone, or a window's upper end, is therefore no sign that it's stable. In the other limit, if its carbon can also become graphite with no barrier, which may be too easy, the precursor alone first goes on depositing at 100 °C in rev-vdW-DF2. Only bare C atoms and chains become graphite, so any other fragments can jam the face, and delay that by over 100 K. Near or below the simulated amounts of C*, DFT's layers rebuild the face or react, so their saturation is unsure, and a real face may go on reacting.", "rev-vdW-DF2": 0.0, "r²SCAN+rVV10": 0.0, "optB88-vdW": 0.0, "RPBE": 0.0}, {"member": "Co(CO)3(NO)", "note": "With no Hubbard U, rev-vdW-DF2 forms CoO from its elements with a static energy of -1.58 eV, 32% less in size than r²SCAN+rVV10's -2.33, so it may miss an oxide. The precursor's carbon has no sink in the model's main runs, so any that stays shuts the face, and limits the growth by assumption. A lack of deposition by the precursor alone, or a window's upper end, is therefore no sign that it's stable. In the other limit, if its carbon can also become graphite with no barrier, which may be too easy, the precursor alone first goes on depositing at 225 °C in rev-vdW-DF2. Only bare C atoms and chains become graphite, so any other fragments can jam the face, and delay that by over 100 K. ", "rev-vdW-DF2": 0.0, "r²SCAN+rVV10": 0.0, "optB88-vdW": 0.0, "RPBE": 0.0}, {"member": "Co(EtCp)2", "note": "The precursor's carbon has no sink in the model's main runs, so any that stays shuts the face, and limits the growth by assumption. A lack of deposition by the precursor alone, or a window's upper end, is therefore no sign that it's stable. In the other limit, if its carbon can also become graphite with no barrier, which may be too easy, the precursor alone first goes on depositing at 200 °C in rev-vdW-DF2. Only bare C atoms and chains become graphite, so any other fragments can jam the face, and delay that by over 100 K. Near or below the simulated amounts of C*, DFT's layers rebuild the face or react, so their saturation is unsure, and a real face may go on reacting.", "rev-vdW-DF2": 0.0, "r²SCAN+rVV10": 0.0, "optB88-vdW": 0.0, "RPBE": 0.0}, {"member": "Co(Me-amd)2", "note": "The precursor's carbon has no sink in the model's main runs, so any that stays shuts the face, and limits the growth by assumption. A lack of deposition by the precursor alone, or a window's upper end, is therefore no sign that it's stable. In the other limit, if its carbon can also become graphite with no barrier, which may be too easy, the precursor alone first goes on depositing at 250 °C in rev-vdW-DF2. Only bare C atoms and chains become graphite, so any other fragments can jam the face, and delay that by over 100 K. Each functional takes free Co(Me-amd)2 at its own lowest spin, with 1 unpaired electron in rev-vdW-DF2, but 3 in r²SCAN+rVV10. On the face they all began from rev-vdW-DF2's spin, so one that favours another may bind it too weakly, by up to several tenths of an eV. Near or below the simulated amounts of C*, DFT's layers rebuild the face or react, so their saturation is unsure, and a real face may go on reacting.", "rev-vdW-DF2": 0.0, "r²SCAN+rVV10": 0.0, "optB88-vdW": 0.0, "RPBE": 0.0}, {"member": "Co(acac)2", "note": "With no Hubbard U, rev-vdW-DF2 forms CoO from its elements with a static energy of -1.58 eV, 32% less in size than r²SCAN+rVV10's -2.33, so it may miss an oxide. The precursor's carbon has no sink in the model's main runs, so any that stays shuts the face, and limits the growth by assumption. A lack of deposition by the precursor alone, or a window's upper end, is therefore no sign that it's stable. In the other limit, if its carbon can also become graphite with no barrier, which may be too easy, the precursor alone first goes on depositing at 150 °C in rev-vdW-DF2. Only bare C atoms and chains become graphite, so any other fragments can jam the face, and delay that by over 100 K. Each functional takes free Co(acac)2 at its own lowest spin, with 1 unpaired electron in rev-vdW-DF2, but 3 in r²SCAN+rVV10. On the face they all began from rev-vdW-DF2's spin, so one that favours another may bind it too weakly, by up to several tenths of an eV. Near or below the simulated amounts of C*, DFT's layers rebuild the face or react, so their saturation is unsure, and a real face may go on reacting.", "rev-vdW-DF2": 0.0, "r²SCAN+rVV10": 0.0, "optB88-vdW": 0.0, "RPBE": 0.0}, {"member": "Co(acac)3", "note": "With no Hubbard U, rev-vdW-DF2 forms CoO from its elements with a static energy of -1.58 eV, 32% less in size than r²SCAN+rVV10's -2.33, so it may miss an oxide. As the precursor lands, a ligand already lets go of much of its hold on the metal, so its binding includes that, and its first barriers aren't those of the whole molecule. Whether a search finds such a form is partly chance, and can make similar precursors' binding differ by over 2 eV. The precursor's carbon has no sink in the model's main runs, so any that stays shuts the face, and limits the growth by assumption. A lack of deposition by the precursor alone, or a window's upper end, is therefore no sign that it's stable. In the other limit, if its carbon can also become graphite with no barrier, which may be too easy, the precursor alone first goes on depositing at 175 °C in rev-vdW-DF2. Only bare C atoms and chains become graphite, so any other fragments can jam the face, and delay that by over 100 K. Near or below the simulated amounts of C*, DFT's layers rebuild the face or react, so their saturation is unsure, and a real face may go on reacting.", "rev-vdW-DF2": 0.0, "r²SCAN+rVV10": 0.0, "optB88-vdW": 0.0, "RPBE": 0.0}, {"member": "Co(iPr-amd)2", "note": "As the precursor lands, a ligand already lets go of much of its hold on the metal, so its binding includes that, and its first barriers aren't those of the whole molecule. Whether a search finds such a form is partly chance, and can make similar precursors' binding differ by over 2 eV. The precursor's carbon has no sink in the model's main runs, so any that stays shuts the face, and limits the growth by assumption. A lack of deposition by the precursor alone, or a window's upper end, is therefore no sign that it's stable. In the other limit, if its carbon can also become graphite with no barrier, which may be too easy, the precursor alone first goes on depositing at 375 °C in rev-vdW-DF2. Only bare C atoms and chains become graphite, so any other fragments can jam the face, and delay that by over 100 K. Each functional takes free Co(iPr-amd)2 at its own lowest spin, with 1 unpaired electron in rev-vdW-DF2, but 3 in r²SCAN+rVV10 and 3 in RPBE. On the face they all began from rev-vdW-DF2's spin, so one that favours another may bind it too weakly, by up to several tenths of an eV. Near or below the simulated amounts of C*, DFT's layers rebuild the face or react, so their saturation is unsure, and a real face may go on reacting.", "rev-vdW-DF2": 0.0, "r²SCAN+rVV10": 0.0, "optB88-vdW": 0.0, "RPBE": 0.0}, {"member": "Co(tmeda)Cl2", "note": "The precursor's carbon has no sink in the model's main runs, so any that stays shuts the face, and limits the growth by assumption. A lack of deposition by the precursor alone, or a window's upper end, is therefore no sign that it's stable. In the other limit, if its carbon can also become graphite with no barrier, which may be too easy, the precursor alone still stops up to 650 °C in rev-vdW-DF2. Other residues, or fragments that don't reach bare C, can still shut the face, so that is no sign of stability either. Near or below the simulated amounts of C*, DFT's layers rebuild the face or react, so their saturation is unsure, and a real face may go on reacting.", "rev-vdW-DF2": 0.0, "r²SCAN+rVV10": 0.0, "optB88-vdW": 0.0, "RPBE": 0.0}, {"member": "Co2(CO)8", "note": "With no Hubbard U, rev-vdW-DF2 forms CoO from its elements with a static energy of -1.58 eV, 32% less in size than r²SCAN+rVV10's -2.33, so it may miss an oxide. The precursor's carbon has no sink in the model's main runs, so any that stays shuts the face, and limits the growth by assumption. A lack of deposition by the precursor alone, or a window's upper end, is therefore no sign that it's stable. In the other limit, if its carbon can also become graphite with no barrier, which may be too easy, the precursor alone first goes on depositing at 50 °C in rev-vdW-DF2. Only bare C atoms and chains become graphite, so any other fragments can jam the face, and delay that by over 100 K. Near or below the simulated amounts of C*, DFT's layers rebuild the face or react, so their saturation is unsure, and a real face may go on reacting.", "rev-vdW-DF2": 0.0, "r²SCAN+rVV10": 0.0, "optB88-vdW": 0.0, "RPBE": 0.0}, {"member": "CoCl2", "note": "For this halide the functionals may err downhill. rev-vdW-DF2's enthalpy of 1/2 [CoCl2]2(g) → Co(s) + Cl2(g) at 25 °C is 0.99 eV, 40% under ωB97M-V's 1.66 (which uses the metal's measured sublimation), and optB88-vdW's is near it. So their growth, above all by the precursor alone, may be false or begin too cold. In rev-vdW-DF2 CoCl2's dose is over 10,000 times its vapour pressure at 50 to 225 °C, so it would probably just condense there. The model doesn't let it, so any growth there may be false.", "rev-vdW-DF2": 0.0, "r²SCAN+rVV10": 0.0, "optB88-vdW": 0.0, "RPBE": 0.0}, {"member": "CoCp(CO)2", "note": "With no Hubbard U, rev-vdW-DF2 forms CoO from its elements with a static energy of -1.58 eV, 32% less in size than r²SCAN+rVV10's -2.33, so it may miss an oxide. The precursor's carbon has no sink in the model's main runs, so any that stays shuts the face, and limits the growth by assumption. A lack of deposition by the precursor alone, or a window's upper end, is therefore no sign that it's stable. In the other limit, if its carbon can also become graphite with no barrier, which may be too easy, the precursor alone first goes on depositing at 225 °C in rev-vdW-DF2. Only bare C atoms and chains become graphite, so any other fragments can jam the face, and delay that by over 100 K. Near or below the simulated amounts of C*, DFT's layers rebuild the face or react, so their saturation is unsure, and a real face may go on reacting.", "rev-vdW-DF2": 0.0, "r²SCAN+rVV10": 0.0, "optB88-vdW": 0.0, "RPBE": 0.0}, {"member": "CoCp2", "note": "The precursor's carbon has no sink in the model's main runs, so any that stays shuts the face, and limits the growth by assumption. A lack of deposition by the precursor alone, or a window's upper end, is therefore no sign that it's stable. In the other limit, if its carbon can also become graphite with no barrier, which may be too easy, the precursor alone first goes on depositing at 200 °C in rev-vdW-DF2. Only bare C atoms and chains become graphite, so any other fragments can jam the face, and delay that by over 100 K. Near or below the simulated amounts of C*, DFT's layers rebuild the face or react, so their saturation is unsure, and a real face may go on reacting.", "rev-vdW-DF2": 0.0, "r²SCAN+rVV10": 0.0, "optB88-vdW": 0.0, "RPBE": 0.0}, {"member": "CoH(PF3)4", "note": "At 175 °C in optB88-vdW, where no growth is given, Co starts to deposit within 200 more cycles, though perhaps not as the pure film. A functional was run so long at one temperature at most, so growth may start late at others too. Near or below the simulated amounts of C*, DFT's layers rebuild the face or react, so their saturation is unsure, and a real face may go on reacting.", "rev-vdW-DF2": 0.0, "r²SCAN+rVV10": 0.0, "optB88-vdW": 0.0, "RPBE": 0.0}], "agreement": {"margin": 25.0, "all methods but RPBE": {"on_each_member's_sign": {"agree": 0, "disagree": 0, "too_close_to_tell": 13}, "on_each_pair's_order": {"agree": 0, "disagree": 0, "too_close_to_tell": 78}}, "all methods": {"on_each_member's_sign": {"agree": 0, "disagree": 0, "too_close_to_tell": 13}, "on_each_pair's_order": {"agree": 0, "disagree": 0, "too_close_to_tell": 78}}, "r²SCAN+rVV10 against rev-vdW-DF2": {"on_each_member's_sign": {"agree": 0, "disagree": 0, "too_close_to_tell": 13}, "on_each_pair's_order": {"agree": 0, "disagree": 0, "too_close_to_tell": 78}, "mean_difference": 0.0, "mean_absolute_difference_as_percent_of_the_mean_size": null, "mean_absolute_difference_in_changes_between_members_as_percent_of_their_mean_size": null}, "optB88-vdW against rev-vdW-DF2": {"on_each_member's_sign": {"agree": 0, "disagree": 0, "too_close_to_tell": 13}, "on_each_pair's_order": {"agree": 0, "disagree": 0, "too_close_to_tell": 78}, "mean_difference": 0.0, "mean_absolute_difference_as_percent_of_the_mean_size": null, "mean_absolute_difference_in_changes_between_members_as_percent_of_their_mean_size": null}, "RPBE against rev-vdW-DF2": {"on_each_member's_sign": {"agree": 0, "disagree": 0, "too_close_to_tell": 13}, "on_each_pair's_order": {"agree": 0, "disagree": 0, "too_close_to_tell": 78}, "mean_difference": 0.0, "mean_absolute_difference_as_percent_of_the_mean_size": null, "mean_absolute_difference_in_changes_between_members_as_percent_of_their_mean_size": null}}}]}